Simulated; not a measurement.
{"title": "C dissolved in HfN, between its sites and at its vacancies", "series": ["C in conducting nitrides, at vacancies", "C in conducting nitrides, between the sites", "Light impurities in HfN, at Hf vacancies", "Light impurities in HfN, at N vacancies", "Light impurities in HfN, between the sites"], "method": "Plane-wave PAW DFT in VASP 6.6.1, in a neutral periodic cell of the ideal crystal, of fixed size, with no spin–orbit coupling. The supercells have no spin, though PBEsol tested the guest's main structures for a moment. The learned potentials PET-OMat-S 1.0 and PET-MAD-S 1.6 proposed structures and shaped the optimiser's steps, and give none of the values. r²SCAN relaxed them with quicker settings: a coarse 2×2×2 k-mesh, a smearing of 0.2 eV, a cutoff of 400 eV, and softer PAW datasets, some with fewer semicore shells. Those also gave the guest's force constants, by central differences with the host held still. Its final energies are single points at 500 eV, with the recommended or harder datasets, on a 6×6×6 mesh in the coarse mesh's density (Harris's energy), extrapolated from a smearing of 0.1 eV to none. For those each structure was given any symmetry that it had within 0.1 Å, and stretched to those datasets' lattice, which was relaxed at 800 eV. r²SCAN+rVV10, PBEsol and RPBE gave single points at those structures on the coarse mesh, stretched to each one's own lattice (for r²SCAN+rVV10 only to first order, by the pressure), and take r²SCAN's correction for the mesh and its force constants. Each relaxed its own gases and elements.", "search": "Each potential relaxed the guest from starts all over the crystal and within 2.8 Å of each vacancy, and shook the lowest forms. Forms with a neighbour of another element in the vacancy, and the guest at that neighbour's site, were also sought. r²SCAN screened the unlike low ones by single points, and relaxed the likeliest. A lower form can be missed, and the guest meets no other defect or guest. Twenty random cases were searched again, harder and from another seed but with the same potentials. They gave no lower interstitial, and one trap that was 0.04 eV lower. ", "definitions": "A solution energy is that of putting one guest atom in the crystal, in the lowest form found, and is positive where that costs energy. It's static unless it has the zero-point energies, of the guest and the gas alone. At a vacancy the guest may take the empty site or lie beside it, and the removed atom joins its own pure element (hexagonal close-packed Hf; N₂ gas), so those energies are lower in a crystal that is poor in that element, and the sites are not for one equilibrium. A binding energy is that gained when an interstitial guest meets a vacancy that is already there. A solubility is the guests per host atom in equilibrium with 1 bar of each named gas, for an ideal gas and guests that don't meet. Above about −2 it only says how far the guest's activity must fall for the solution to be dilute, and any compound that the guest forms with the host would cap it. Values at a temperature count the guest's own harmonic vibrations and its equivalent places, but not the host's vibrations, expansion, melting or changes of phase, which can be worth a decade or two. A relaxation volume is the defect's swelling of the crystal at a fixed shape: the rise in the cell's pressure times its volume, over the bulk modulus for an even scaling of the perfect crystal. A free crystal's can differ much where the crystal is anisotropic or its atoms shift under pressure, and a small one even in sign. The strain energy is roughly what the even swelling would release, and hasn't been taken off.", "known_errors": "We found no sound measurement for this sort of guest and host, so these values are unchecked. In tests, a still finer mesh moved solution and binding energies by up to 0.07 eV (6%) in eight cases, harder datasets at 600 eV by up to 0.04 eV (1%) in six, and a self-consistent density moved five solution energies by up to 0.03 eV (1%). Seventeen metals' vacancies were within 3% of a second program's. The fine mesh's own correction can be 0.6 eV (20 to 60%), so the other methods, which borrow it, aren't wholly independent. The cell's size wasn't tested. Relaxation volumes come from the coarse mesh, and were up to 12% off for five interstitials, and probably about 20% for copper's vacancy, though one doubtful test gave 50%.", "host": {"name": "HfN", "structure": "rock salt", "space_group": "Fm-3m (225)", "r²SCAN lattice constants, Å": [4.522, 4.522, 4.522], "r²SCAN bulk modulus, under a uniform stretch with no relaxation, GPa": 291, "supercell": "128 sites, about 13 Å or more from their images", "formation energy, eV per atom": {"r²SCAN": -1.92, "r²SCAN+rVV10": -2.01, "PBEsol": -1.9, "RPBE": -1.49}, "r²SCAN mean Bader charges, e": {"Hf": 1.97, "N": -1.97}}, "forms": {"as an interstitial": {"solution energy, eV": {"from diamond": {"static": {"r²SCAN": 4.04, "r²SCAN+rVV10": 4.16, "PBEsol": 4.42, "RPBE": 3.93}}, "from CH₄, leaving H₂": {"static": {"r²SCAN": 5.39, "r²SCAN+rVV10": 5.38, "PBEsol": 5.71, "RPBE": 5.37}, "with zero-point energies": {"r²SCAN": 4.84, "r²SCAN+rVV10": 4.83, "PBEsol": 5.17, "RPBE": 4.85}}}, "agreement": "r²SCAN, r²SCAN+rVV10, PBEsol and RPBE put the static solution energy from diamond from 3.93 to 4.42 eV, a spread of 12% of r²SCAN's value.", "log₁₀ of the solubility in this form": {"under CH₄ and H₂": {"100 °C": {"r²SCAN": -61.7, "r²SCAN+rVV10": -61.5, "PBEsol": -66.2, "RPBE": -61.6}, "400 °C": {"r²SCAN": -31.6, "r²SCAN+rVV10": -31.4, "PBEsol": -34.1, "RPBE": -31.5}, "800 °C": {"r²SCAN": -17.3, "r²SCAN+rVV10": -17.2, "PBEsol": -19.0, "RPBE": -17.3}}}, "r²SCAN's lowest form": {"form": "The guest is on a site of N, 0.24 Å from its centre. An atom of N (2.2 Å from the guest) lies off the sites, or shares one.", "guest's nearest atoms' distances, Å": {"Hf": [2.13, 2.13, 2.13, 2.4, 2.4, 2.4], "N": [2.2]}, "guest's Bader charge, e": -1.98, "guest's Bader volume, Å³": 12.2, "quanta of the guest's vibrations, meV": [80, 80, 85], "relaxation volume, Å³": 14.4, "strain energy of the fixed cell, eV": 0.13, "atoms around the guest (x y z from it, Å)": "Hf -2.12 -0.14 -0.14; Hf 0.14 -0.14 2.12; Hf 0.14 2.12 -0.14; N 1.27 -1.27 -1.27; Hf 0.12 -2.39 -0.12; Hf 0.12 -0.12 -2.39; Hf 2.39 -0.12 -0.12; N 0.13 2.14 2.14; N -2.14 2.14 -0.13; N -2.14 -0.13 2.14; N 2.41 -0.14 2.12; N -2.12 -0.14 -2.41; N 2.41 2.12 -0.14; N 0.14 2.12 -2.41; N -2.12 -2.41 -0.14; N 0.14 -2.41 2.12"}, "other low forms": [{"static energy over that form, eV": {"r²SCAN": 0.07, "r²SCAN+rVV10": 0.03, "PBEsol": -0.28, "RPBE": 0.03}, "in r²SCAN": {"form": "The guest is on a site of N, 0.01 Å from its centre. An atom of N (1.5 Å from the guest) lies off the sites, or shares one.", "guest's nearest atoms' distances, Å": {"N": [1.46]}, "guest's Bader charge, e": -1.27, "guest's Bader volume, Å³": 10.8, "quanta of the guest's vibrations, meV": [66, 66, 95], "relaxation volume, Å³": 11.5, "strain energy of the fixed cell, eV": 0.08, "atoms around the guest (x y z from it, Å)": "N 0.85 -0.85 -0.85; Hf -2.26 0.01 0.01; Hf -0.01 0.01 2.26; Hf -0.01 2.26 0.01; Hf -0.07 -2.38 0.07; Hf -0.07 0.07 -2.38; Hf 2.38 0.07 0.07; N 0.02 2.26 2.26; N -2.26 2.26 -0.02; N -2.26 -0.02 2.26; N 2.28 -0.01 2.27; N -2.27 -0.01 -2.28; N 2.28 2.27 -0.01; N 0.01 2.27 -2.28; N -2.27 -2.28 -0.01; N 0.01 -2.28 2.27; N -0.11 -2.40 -2.40; N 2.40 -2.40 0.11; N 2.40 0.11 -2.40"}}]}, "at the Hf vacancy": {"lone vacancy's formation energy, eV": {"r²SCAN": 1.42, "r²SCAN+rVV10": 1.7, "PBEsol": 2.29, "RPBE": 1.2}, "solution energy, with the making of the vacancy, eV": {"from diamond": {"static": {"r²SCAN": 4.72, "r²SCAN+rVV10": 5.01, "PBEsol": 5.77, "RPBE": 4.42}}, "from CH₄, leaving H₂": {"static": {"r²SCAN": 6.07, "r²SCAN+rVV10": 6.23, "PBEsol": 7.06, "RPBE": 5.86}, "with zero-point energies": {"r²SCAN": 5.56, "r²SCAN+rVV10": 5.71, "PBEsol": 6.56, "RPBE": 5.37}}}, "binding energy, eV": {"static": {"r²SCAN": 0.73, "r²SCAN+rVV10": 0.85, "PBEsol": 0.94, "RPBE": 0.71}, "with zero-point energies": {"r²SCAN": 0.7, "r²SCAN+rVV10": 0.82, "PBEsol": 0.9, "RPBE": 0.68}}, "agreement": "r²SCAN, r²SCAN+rVV10, PBEsol and RPBE put the static binding energy from 0.71 to 0.94 eV, a spread of 32% of r²SCAN's value.", "log₁₀ of the vacancies per host atom that would trap half of the guests": {"100 °C": {"r²SCAN": -9.6, "r²SCAN+rVV10": -11.0, "PBEsol": -12.2, "RPBE": -9.1}, "400 °C": {"r²SCAN": -5.2, "r²SCAN+rVV10": -6.0, "PBEsol": -6.8, "RPBE": -4.9}, "800 °C": {"r²SCAN": -3.1, "r²SCAN+rVV10": -3.6, "PBEsol": -4.2, "RPBE": -2.9}}, "in r²SCAN": {"form": "The guest is on a site of N, 0.4 Å from its centre. Site with no atom of its own within 0.7 Å: Hf (2.7 Å from the guest). An atom of N (1.4 Å from the guest) lies off the sites, or shares one.", "guest's nearest atoms' distances, Å": {"N": [1.36]}, "guest's Bader charge, e": -1.0, "guest's Bader volume, Å³": 9.0, "quanta of the guest's vibrations, meV": [80, 80, 144], "relaxation volume, Å³": 3.3, "strain energy of the fixed cell, eV": 0.01, "atoms around the guest (x y z from it, Å)": "N -1.36 0.00 0.00; Hf 1.98 0.00 0.00; Hf -0.49 0.00 2.17; Hf -0.49 -2.17 0.00; Hf -0.49 2.17 0.00; Hf -0.49 0.00 -2.17; N 1.89 -2.29 0.00; N 1.89 0.00 2.29; N 1.89 0.00 -2.29; N 1.89 2.29 0.00; N -0.41 2.25 2.25; N -0.41 -2.25 -2.25; N -0.41 2.25 -2.25; N -0.41 -2.25 2.25"}}, "at the N vacancy": {"lone vacancy's formation energy, eV": {"r²SCAN": 3.41, "r²SCAN+rVV10": 3.6, "PBEsol": 3.45, "RPBE": 2.6}, "solution energy, with the making of the vacancy, eV": {"from diamond": {"static": {"r²SCAN": 1.08, "r²SCAN+rVV10": 1.24, "PBEsol": 1.44, "RPBE": 0.6}}, "from CH₄, leaving H₂": {"static": {"r²SCAN": 2.42, "r²SCAN+rVV10": 2.46, "PBEsol": 2.73, "RPBE": 2.05}, "with zero-point energies": {"r²SCAN": 1.87, "r²SCAN+rVV10": 1.91, "PBEsol": 2.2, "RPBE": 1.52}}}, "binding energy, eV": {"static": {"r²SCAN": 6.38, "r²SCAN+rVV10": 6.53, "PBEsol": 6.43, "RPBE": 5.93}, "with zero-point energies": {"r²SCAN": 6.38, "r²SCAN+rVV10": 6.53, "PBEsol": 6.42, "RPBE": 5.93}}, "agreement": "r²SCAN, r²SCAN+rVV10, PBEsol and RPBE put the static binding energy from 5.93 to 6.53 eV, a spread of 9% of r²SCAN's value.", "log₁₀ of the vacancies per host atom that would trap half of the guests": {"100 °C": {"r²SCAN": -85.5, "r²SCAN+rVV10": -87.4, "PBEsol": -86.1, "RPBE": -79.3}, "400 °C": {"r²SCAN": -47.0, "r²SCAN+rVV10": -48.1, "PBEsol": -47.4, "RPBE": -43.6}, "800 °C": {"r²SCAN": -29.2, "r²SCAN+rVV10": -29.8, "PBEsol": -29.5, "RPBE": -27.0}}, "in r²SCAN": {"form": "The guest is on a site of N, 0.0 Å from its centre.", "guest's nearest atoms' distances, Å": {"Hf": [2.24, 2.24, 2.24, 2.24, 2.24, 2.24]}, "guest's Bader charge, e": -2.22, "guest's Bader volume, Å³": 12.9, "quanta of the guest's vibrations, meV": [79, 79, 79], "relaxation volume, Å³": 1.9, "strain energy of the fixed cell, eV": 0.0, "atoms around the guest (x y z from it, Å)": "Hf -2.24 0.00 0.00; Hf 0.00 -2.24 0.00; Hf 0.00 0.00 2.24; Hf 0.00 0.00 -2.24; Hf 0.00 2.24 0.00; Hf 2.24 0.00 0.00; N 0.00 2.26 2.26; N 0.00 -2.26 -2.26; N 2.26 0.00 2.26; N 2.26 -2.26 0.00; N -2.26 0.00 -2.26; N -2.26 2.26 0.00; N 2.26 2.26 0.00; N 2.26 0.00 -2.26; N 0.00 2.26 -2.26; N -2.26 -2.26 0.00; N -2.26 0.00 2.26; N 0.00 -2.26 2.26"}}}, "run_times": ["a perfect crystal, relaxed in r²SCAN in VASP, 4 runs (2 atoms): 68 to 262 s each on 32 vCPUs (AMD EPYC, Intel Xeon).", "a perfect crystal, relaxed in PBEsol in VASP, 3 runs (2 atoms): 49 to 167 s each on 32 vCPUs (AMD EPYC).", "a perfect crystal, relaxed in RPBE in VASP, 3 runs (2 atoms): 35 to 115 s each on 32 vCPUs (AMD EPYC, Intel Xeon).", "a perfect crystal, relaxed in r²SCAN+rVV10 in VASP, 3 runs (2 atoms): 68 to 200 s each on 32 vCPUs (AMD EPYC).", "a reference gas, relaxed in r²SCAN in VASP, with its vibrations, 3 runs (2 to 5 atoms): 197 to 443 s each on 16 vCPUs (AMD EPYC).", "a reference gas, relaxed in PBEsol in VASP, with its vibrations, 3 runs (2 to 5 atoms): 131 to 223 s each on 16 vCPUs (AMD EPYC).", "a reference gas, relaxed in RPBE in VASP, with its vibrations, 3 runs (2 to 5 atoms): 90 to 269 s each on 16 vCPUs (AMD EPYC, Intel Xeon).", "a reference gas, relaxed in r²SCAN+rVV10 in VASP, with its vibrations, 3 runs (2 to 5 atoms): 550 to 2,214 s each on 16 vCPUs (AMD EPYC).", "single points in r²SCAN and r²SCAN+rVV10 in VASP, with Bader charges by critic2, and r²SCAN's levels on the fine mesh, 8 runs (127 to 129 atoms): 3,882 to 7,163 s each on 32 vCPUs (AMD EPYC, Intel Xeon).", "a PBEsol single point in VASP, on the coarse mesh, 8 runs (127 to 129 atoms): 952 to 2,244 s each on 16 vCPUs (AMD EPYC).", "a RPBE single point in VASP, on the coarse mesh, 8 runs (127 to 129 atoms): 1,042 to 1,993 s each on 16 vCPUs (AMD EPYC, Intel Xeon).", "a search for forms and paths with the learned potential PET-OMat-S 1.0, which only proposes structures (129 atoms): 2,691 s on 8 vCPUs (AMD EPYC).", "a search for forms and paths with the learned potential PET-MAD-S 1.6, which only proposes structures (129 atoms): 3,689 s on 8 vCPUs (AMD EPYC).", "the choice of the next runs, with any further paths from the learned potential PET-OMat-S 1.0, 8 runs: 2 to 555 s each on 4 vCPUs (AMD EPYC, Intel Xeon).", "a r²SCAN single point in VASP, to screen a proposed structure, 32 runs (128 to 129 atoms): 593 to 2,528 s each on 16 vCPUs (AMD EPYC, Intel Xeon).", "a r²SCAN relaxation in VASP, with the guest's force constants, 5 runs (128 to 129 atoms): 2,663 to 3,342 s each on 32 vCPUs (AMD EPYC, Intel Xeon).", "a r²SCAN search for a saddle in VASP, with the guest's force constants and a descent to its ends, 3 runs (129 atoms): 2,394 to 4,533 s each on 32 vCPUs (AMD EPYC, Intel Xeon).", "a r²SCAN search for a saddle in VASP, from an elastic band, with the guest's force constants and a descent to its ends, 3 runs (129 atoms): 9,930 to 51,390 s each on 32 vCPUs (AMD EPYC).", "PBEsol single points in VASP, with and without spin, 4 runs (128 to 129 atoms): 1,442 to 2,277 s each on 16 vCPUs (AMD EPYC, Intel Xeon).", "a search for single sites' forms with the learned potential PET-MAD-S 1.6, which only proposes structures, 2 runs (127 atoms): 495 to 572 s each on 4 vCPUs (AMD EPYC).", "a search for single sites' forms with the learned potential PET-OMat-S 1.0, which only proposes structures, 2 runs (127 atoms): 479 to 547 s each on 4 vCPUs (AMD EPYC).", "a r²SCAN relaxation in VASP, 2 runs (127 atoms): 927 to 1,387 s each on 32 vCPUs (AMD EPYC).", "a search for the guest's forms at a vacancy with the learned potential PET-OMat-S 1.0, which only proposes structures, 4 runs (128 atoms): 100 to 153 s each on 8 vCPUs (AMD EPYC, Intel Xeon).", "a search for the guest's forms at a vacancy with the learned potential PET-MAD-S 1.6, which only proposes structures, 2 runs (128 atoms): 132 to 202 s each on 8 vCPUs (AMD EPYC, Intel Xeon)."]}